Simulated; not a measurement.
{"series": "W vacancy at the dislocations of W", "what_changes": "the dislocation", "about": "These values are gathered from the members' own records, and the series may have further members that aren't given here. A pair of members is compared in the methods that have both. The methods disagree on it if two put it in opposite orders, each by more than any stated margin, and it's otherwise too close to tell if one is within that margin. Signs are counted likewise. A percentage is null where the mean size is within the margin. Agreement between methods doesn't show that they're right.", "quantities": [{"quantity": "the binding energy at the best place found, in eV (positive for attraction)", "methods_and_checks": ["Plane-wave PAW DFT, on periodic arrays of dislocations 1 to 4 nm apart. PBEsol relaxed the structures, or RPBE those of Fe, Co and Ni, and the other methods are single points. This kind of calculation narrowly missed its check against measurements. r²SCAN gave 9 of 13 bindings within a factor of 1.5 (median error 18%), while H in Al, N in Fe, O in Ta and Ag in Al were 36 to 70% too weak. Differences between like cases had 13 of 16 signs right, but a median error of 53%, where 50% was allowed. That covers only the hosts Al, Fe, Ni, Cu, Ag, Ta and W."], "members": [{"member": "1/2⟨111⟩ 71° mixed dislocation", "PBEsol": 2.12, "r²SCAN": 2.15, "RPBE": 1.93}, {"member": "1/2⟨111⟩ edge dislocation", "PBEsol": 2.3, "r²SCAN": 2.53, "RPBE": 2.2}, {"member": "1/2⟨111⟩ screw dislocation", "PBEsol": 0.94, "r²SCAN": 1.02, "RPBE": 0.87}, {"member": "⟨100⟩ edge dislocation", "PBEsol": 2.87, "r²SCAN": 2.86, "RPBE": 2.63}], "agreement": {"margin": 0.03, "all methods": {"on_each_member's_sign": {"agree": 4, "disagree": 0}, "on_each_pair's_order": {"agree": 6, "disagree": 0}}, "r²SCAN against PBEsol": {"on_each_member's_sign": {"agree": 4, "disagree": 0}, "on_each_pair's_order": {"agree": 6, "disagree": 0}, "mean_difference": 0.0825, "mean_absolute_difference_as_percent_of_the_mean_size": 4.3, "mean_absolute_difference_in_changes_between_members_as_percent_of_their_mean_size": 12.9}, "RPBE against PBEsol": {"on_each_member's_sign": {"agree": 4, "disagree": 0}, "on_each_pair's_order": {"agree": 6, "disagree": 0}, "mean_difference": -0.15, "mean_absolute_difference_as_percent_of_the_mean_size": 7.3, "mean_absolute_difference_in_changes_between_members_as_percent_of_their_mean_size": 10.1}}}]}